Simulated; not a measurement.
{"property": "energy of slip along a plane", "host": "InAs", "host_structure": "zinc-blende", "slip": "slip by 1/6[1 1 -2] on (1 1 1), in the glide set", "condition": "2×10²⁰ free electrons per cm³", "series": ["The slip by 1/6[1 1 -2] on (1 1 1), in the glide set in zinc-blende InAs, by free carriers"], "definition": "It's the generalised stacking-fault energy: the excess over the perfect crystal, for each unit of area, as the crystal above a plane slips on that below. Its highest value is the unstable fault energy, and isn't a dislocation's Peierls barrier. On the straight path the atoms and the cell relax only along the normal. No atom relaxes along the vector, and the plane keeps its smallest cell, so a lower route may exist. The carriers have a uniform background of opposite charge in place of dopants, in the neutral crystal's lattice. The smearing weakens their binding, and a deep level can draw only on the carriers of this short cell.", "method": "r²SCAN, with plane waves and PAW, in a leaning periodic cell of 12 atoms with no vacuum, and one slip plane in its 21 Å. The learned potential PET-MAD mapped 99 shifts, up to 0.9 Å to either side of the straight path, in the unstrained neutral crystal. It found no route over 4% lower, and r²SCAN's top fell by under 2% when it was shaken and freed sideways. The plane waves faded out smoothly about a cutoff of 390 eV, with Gaussian smearing of 0.1 eV, and energies are taken to zero width. It was relaxed on 9×9×1 k-points, and its energy is on 19×19×2. The DFT code's search for lower electronic states ran on each final structure, and included magnetic ones. HSE06, PBEsol and LDA repeated the highest points and the end as single points on r²SCAN's structures, at 300, 300 and 300 eV. The structures were scaled by 0.996 for PBEsol and 0.986 for LDA, which brings the pure host to that functional's own volume. HSE06 took the coarser mesh, and its energies add r²SCAN's change from that to the finer one. There is no spin–orbit coupling, and no vibration or temperature. Neighbours are listed out to 3.23 Å, or to 1.22 times the nearest one's distance if that is more.", "known_errors": "The energy of slip hasn't been checked against measurements. Cells half as long again moved six curves' tops by 0.3% on average. A search on a wider grid, with about four times the points, found no lower unbroken path for any of 20 curves drawn at random. The effect of strain or of carriers hasn't been checked against measurements.", "doubts": ["Some of these results are doubtful; see the notes after them."], "geometry_r2SCAN": {"vector_in_the_printed_cells_ang": [2.16, 1.247, 0.0], "its_length_ang": 2.494, "gap_between_the_atomic_planes_ang": 0.882}, "straight_path": {"highest_energy_mJ_per_m2": {"r2SCAN": 1043, "HSE06": 1051, "PBEsol": 1037, "LDA": 1099}, "agreement": "The methods agree on the sign. They span 62, or 6% of their mean size.", "its_share_of_the_vector": 0.5, "steepest_slope_r2SCAN_GPa": 13.55, "curve_r2SCAN": {"share_of_the_vector": [0.1, 0.2, 0.3, 0.4, 0.5, 0.6, 0.7, 0.8, 0.9, 1.0], "energy_mJ_per_m2": [170, 496, 789, 977, 1043, 987, 806, 519, 198, 32.8], "restoring_stress_GPa": [11.66, 13.25, 9.86, 5.1, 0.2, -4.75, -9.59, -12.99, -11.5, 0.0], "expansion_along_the_normal_ang": [0.04, 0.14, 0.22, 0.28, 0.3, 0.28, 0.22, 0.14, 0.06, 0.01], "shortest_distance_across_the_plane_ang": ["As–In 2.56", "As–In 2.52", "As–In 2.50", "As–In 2.49", "As–In 2.49", "As–In 2.49", "As–In 2.50", "As–In 2.52", "As–In 2.56", "As–In 2.65"]}, "at_the_highest_point_r2SCAN": {"on_the_coarser_mesh_mJ_per_m2": 1042, "nearest_inequivalent_atoms": [{"element": "As", "height_ang": -4.12, "neighbours_ang": "1 In at 2.639, 3 In at 2.647", "bader_charge_e": -0.84}, {"element": "In", "height_ang": -3.23, "neighbours_ang": "1 As at 2.608, 3 As at 2.647", "bader_charge_e": 0.87}, {"element": "As", "height_ang": -0.62, "neighbours_ang": "2 In at 2.493, 1 In at 2.608", "bader_charge_e": -0.88}, {"element": "In", "height_ang": 0.62, "neighbours_ang": "2 As at 2.493, 1 As at 2.618", "bader_charge_e": 0.82}, {"element": "As", "height_ang": 3.24, "neighbours_ang": "1 In at 2.618, 3 In at 2.646", "bader_charge_e": -0.84}, {"element": "In", "height_ang": 4.13, "neighbours_ang": "1 As at 2.638, 3 As at 2.646", "bader_charge_e": 0.84}], "cell_ang": [[4.32, 0.0, 0.0], [2.16, 3.741, 0.0], [1.08, 0.624, 21.463]], "atoms_ang": ["In 2.160 1.247 0.376", "As 2.160 1.247 3.015", "In 4.320 2.494 3.907", "As 4.320 2.494 6.546", "In 6.480 3.741 7.432", "As 6.480 3.741 10.039", "In 3.240 1.871 11.285", "As 3.240 1.871 13.903", "In 5.400 3.118 14.787", "As 5.400 3.118 17.426", "In 1.080 0.624 18.312", "As 1.080 0.624 20.951"]}}, "energy_at_the_straight_path's_end_mJ_per_m2": {"r2SCAN": 32.8, "HSE06": 29.8, "PBEsol": 34.7, "LDA": 38.3}, "perfect_crystal_r2SCAN": {"space_group": "F-43m (216)", "unstrained_cell_to_which_the_indices_refer": {"a_ang": 6.109, "b_ang": 6.109, "c_ang": 6.109, "alpha": 90.0, "beta": 90.0, "gamma": 90.0}, "bulk_modulus_at_fixed_shape_and_sites_GPa": 57, "unstrained_gap_eV": 0.09, "atoms": [{"element": "In", "neighbours_ang": "4 As at 2.645", "bader_charge_e": 0.84}, {"element": "As", "neighbours_ang": "4 In at 2.645", "bader_charge_e": -0.85}]}, "notes_on_the_results": {"doubts": ["In HSE06 the DFT code warned of gap_may_close. That is a numerical caution on a cell with little or no gap, and not a finding."]}, "run_times": ["r²SCAN relaxation of the perfect crystal, in the DFT code (2 atoms): 10 s on 8 vCPUs (AMD EPYC).", "a search of paths of slip on the learned potential PET-MAD (8 atoms): 16 s on 16 vCPUs (AMD EPYC).", "r²SCAN single points of the perfect crystal, in the DFT code (12 atoms): 63 s on 8 vCPUs (AMD EPYC).", "r²SCAN relaxations and single points along a slip, in the DFT code, 2 runs (12 atoms): 254 to 1,145 s each on 16 vCPUs (AMD EPYC 9755, Intel Xeon 6975P-C).", "HSE06 single points on r²SCAN's structures, in the DFT code (12 atoms): 253 s on 16 vCPUs (Intel Xeon 6975P-C).", "PBEsol search for the perfect crystal's volume, in the DFT code (2 atoms): 4 s on 8 vCPUs (AMD EPYC).", "PBEsol single points on r²SCAN's structures, in the DFT code (12 atoms): 78 s on 16 vCPUs (AMD EPYC).", "LDA search for the perfect crystal's volume, in the DFT code (2 atoms): 4 s on 8 vCPUs (AMD EPYC).", "LDA single points on r²SCAN's structures, in the DFT code (12 atoms): 72 s on 16 vCPUs (AMD EPYC)."]}